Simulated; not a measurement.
{"series": "Thermal ALD from Mo(C6H6)2 and H2", "what_changes": "the film or its face", "about": "These values are gathered from the members' own records, and the series may have further members that aren't given here. A pair of members is compared in the methods that have both. The methods disagree on it if two put it in opposite orders, each by more than any stated margin, and it's otherwise too close to tell if one is within that margin. Signs are counted likewise. A percentage is null where the mean size is within the margin. Agreement between methods doesn't show that they're right.", "quantities": [{"quantity": "the lowest temperature at which the precursor by itself goes on depositing its metal, or a carbide, nitride, oxide or phosphide of it, in K", "methods_and_checks": ["Our own mean-field simulations of thermal ALD on one face of the film, every 25 °C from 50 to 650 °C, with rate constants from plane-wave DFT: rev-vdW-DF2's structures and vibrations, and each functional's single points. Doses are 10 Pa of the precursor for 2 s and 100 Pa of each co-reactant for 10 s. optB88-vdW is close kin to rev-vdW-DF2, and RPBE has no dispersion, which can give a molecule a false barrier to landing. The model has only the film's own surface and buries free carbon only where a quantity says so, so it can miss the decomposition that ends a real window. It assumes that by-products never return, so that an uphill cycle can run, that a dose of Si or B limits itself, and that just one layer of a compound film can react in a cycle, and mixes freely. It also assumes that H and a co-reactant's own species don't crowd the precursor's, though in DFT's layers they do. Many windows rest on that, so a note gives rev-vdW-DF2's value with shared crowding where it differs. Each cycle has its own list of steps, whose choice can change a carbon-bearing precursor's growth hundreds of times, and decide whether there is any. A full layer can jam, since a step's products need their whole size in it, which can give a false lack of growth. Growth can be very sensitive to those sizes: making one residue 7% smaller cut one cycle's a hundredfold, and giving fragments that differ only in H their own sizes, in place of one, moved some onsets by over 200 K, in several functionals alike. Growth counts as the film's where it's near its composition, the precursor doesn't go on depositing with its residues, and no one foreign solid stays favoured, with over one atom a nm² of its foreign elements on the face, through all the doses (in unlimited growth, the precursor's) of the last cycle, or of most of the last ones where they swing. One usually is after some dose, so a real film may be impure. Growth doesn't count as self-limited where a longer dose of the precursor, or of a co-reactant with Al or Zn, was found to raise the deposit steeply, to several layers. All four functionals put every checked deposition from a halide, a carbonyl or RuO4 too far uphill, by about half of its enthalpy's mean size, so a lack of growth, or etching, may be false even where they agree. This model missed our pass mark against published processes (70% of each outcome right, and temperatures within 50 K, better than guessing their median and 75% in order). So did an earlier version, whose cases guided its changes. It ran at its own doses, on flat faces, and is fitted to no case, but wasn't built blind to any. Growth counted, self-limited or not, at any temperature that the paper tried, unless one foreign solid stayed favoured. The figures are rev-vdW-DF2's. Its new cases are too few for a pass. Of 6 processes that grew the metal, it grew it in 3, but all of those are just old cases with one more dose. In 6 that grew an oxide or a nitride, it grew no metal, but nothing else either. For 7 precursors, its temperatures of decomposition were a mean 219 K from the published ones (42% of the absolute temperature; +162 K with its sign), or 120 K (23%; +40 K) if their carbon can become graphite, against 85 K for guessing their median. Many of the published ones are only upper bounds, and one is disputed. On the old cases, which are no test of the changes, it grew the metal in 19 of the 24 that did (RPBE in 4, and rev-vdW-DF2 in 2 if every adsorbate crowds every other), and wrongly in 3 of the 11 that didn't. It was off by 78 K (16%; +58 K) in 18 lowest reported temperatures of growth, against 47 K for guessing, and by 267 K (50%; +255 K) in 8 of decomposition, or 126 K (24%; +37 K) with graphite, against 86 K. Temperatures outside 50 to 650 °C count as those ends, and without graphite 9 of the 15 precursors didn't decompose below 650 °C. Most of the processes that grew the metal burn the ligands of Ru, Rh or Ir, and none confirms the model's growth from a chloride, or of a silicide or an aluminide. The model also missed our pass mark on published processes for Co, Cu, Ni, Pt, W and four nitrides, with no silicide or aluminide among them. They were listed beforehand, but the model was then changed after runs on closely related cycles, and a few weren't calculated. In rev-vdW-DF2 it grew the metal in 13 of 15 that did (7 if every adsorbate crowds every other, and 4 in RPBE), though two of those were only a Cu precursor's own decomposition. The count stayed at 13 until more of nitrogen's steps were added, which made it 14, but that came after these results had been seen, so the gain is no test. It grew the metal in just 2 of 12 more that had been set aside as poorer tests. It grew a conducting nitride in 2 of 10 that did, and only from 450 °C. Of 28 that gave an oxide, another nitride or nothing, it wrongly grew the conductor in 11 (4 with that crowding), and nothing in 14. With O₂ or O₃ as the only co-reactant, all 12 processes of Co, Cu, Ni and W really gave oxides, but it gave the metal in 7. It was off by a mean 122 K (23% of the absolute temperature; +89 K with its sign) in 11 lowest reported temperatures of growth, most of all on the nitrides, against 79 K for guessing their median. In 11 temperatures of decomposition, many only bounds and none on Cu or Ni, it was off by 264 K (51%; +264 K), or 135 K (26%; +84 K) with graphite, against 66 K. Those figures count as 650 °C the 2 that didn't grow below that, and the 7 that didn't decompose (1 with graphite)."], "members": [{"member": "Mo(110)", "note": "Perhaps lower in RPBE. The precursor's carbon has no sink in the model's main runs, so any that stays shuts the face, and limits the growth by assumption. A lack of deposition by the precursor alone, or a window's upper end, is therefore no sign that it's stable. In the other limit, if its carbon can also become graphite with no barrier, which may be too easy, the precursor alone first goes on depositing at 150 °C in rev-vdW-DF2. Only bare C atoms and chains become graphite, so any other fragments can jam the face, and delay that by over 100 K."}, {"member": "Mo(111)", "note": "No temperature can be given in rev-vdW-DF2, r²SCAN+rVV10, optB88-vdW and RPBE. The precursor's carbon has no sink in the model's main runs, so any that stays shuts the face, and limits the growth by assumption. A lack of deposition by the precursor alone, or a window's upper end, is therefore no sign that it's stable. In the other limit, if its carbon can also become graphite with no barrier, which may be too easy, the precursor alone first goes on depositing at 250 °C in rev-vdW-DF2. Only bare C atoms and chains become graphite, so any other fragments can jam the face, and delay that by over 100 K."}, {"member": "Mo(321)", "note": "No temperature can be given in rev-vdW-DF2 and r²SCAN+rVV10. In the model all sites are alike, and each fragment and top has the best place that was found, so on this face every site can act as the step's edge, and the terraces have no paths of their own. As the precursor lands, a ligand already lets go of much of its hold on the metal, so its binding includes that, and its first barriers aren't those of the whole molecule. Whether a search finds such a form is partly chance, and can make similar precursors' binding differ by over 2 eV. The precursor's carbon has no sink in the model's main runs, so any that stays shuts the face, and limits the growth by assumption. A lack of deposition by the precursor alone, or a window's upper end, is therefore no sign that it's stable. In the other limit, if its carbon can also become graphite with no barrier, which may be too easy, the precursor alone first goes on depositing at 150 °C in rev-vdW-DF2. Only bare C atoms and chains become graphite, so any other fragments can jam the face, and delay that by over 100 K. Near or below the simulated amounts of C*, DFT's layers rebuild the face or react, so their saturation is unsure, and a real face may go on reacting."}]}, {"quantity": "the lowest temperature at which one dose of the precursor by itself leaves a C atom a nm² in broken ligands, in K", "methods_and_checks": ["Our own mean-field simulations of thermal ALD on one face of the film, every 25 °C from 50 to 650 °C, with rate constants from plane-wave DFT: rev-vdW-DF2's structures and vibrations, and each functional's single points. Doses are 10 Pa of the precursor for 2 s and 100 Pa of each co-reactant for 10 s. optB88-vdW is close kin to rev-vdW-DF2, and RPBE has no dispersion, which can give a molecule a false barrier to landing. The model has only the film's own surface and buries free carbon only where a quantity says so, so it can miss the decomposition that ends a real window. It assumes that by-products never return, so that an uphill cycle can run, that a dose of Si or B limits itself, and that just one layer of a compound film can react in a cycle, and mixes freely. It also assumes that H and a co-reactant's own species don't crowd the precursor's, though in DFT's layers they do. Many windows rest on that, so a note gives rev-vdW-DF2's value with shared crowding where it differs. Each cycle has its own list of steps, whose choice can change a carbon-bearing precursor's growth hundreds of times, and decide whether there is any. A full layer can jam, since a step's products need their whole size in it, which can give a false lack of growth. Growth can be very sensitive to those sizes: making one residue 7% smaller cut one cycle's a hundredfold, and giving fragments that differ only in H their own sizes, in place of one, moved some onsets by over 200 K, in several functionals alike. Growth counts as the film's where it's near its composition, the precursor doesn't go on depositing with its residues, and no one foreign solid stays favoured, with over one atom a nm² of its foreign elements on the face, through all the doses (in unlimited growth, the precursor's) of the last cycle, or of most of the last ones where they swing. One usually is after some dose, so a real film may be impure. Growth doesn't count as self-limited where a longer dose of the precursor, or of a co-reactant with Al or Zn, was found to raise the deposit steeply, to several layers. All four functionals put every checked deposition from a halide, a carbonyl or RuO4 too far uphill, by about half of its enthalpy's mean size, so a lack of growth, or etching, may be false even where they agree. This model missed our pass mark against published processes (70% of each outcome right, and temperatures within 50 K, better than guessing their median and 75% in order). So did an earlier version, whose cases guided its changes. It ran at its own doses, on flat faces, and is fitted to no case, but wasn't built blind to any. Growth counted, self-limited or not, at any temperature that the paper tried, unless one foreign solid stayed favoured. The figures are rev-vdW-DF2's. Its new cases are too few for a pass. Of 6 processes that grew the metal, it grew it in 3, but all of those are just old cases with one more dose. In 6 that grew an oxide or a nitride, it grew no metal, but nothing else either. For 7 precursors, its temperatures of decomposition were a mean 219 K from the published ones (42% of the absolute temperature; +162 K with its sign), or 120 K (23%; +40 K) if their carbon can become graphite, against 85 K for guessing their median. Many of the published ones are only upper bounds, and one is disputed. On the old cases, which are no test of the changes, it grew the metal in 19 of the 24 that did (RPBE in 4, and rev-vdW-DF2 in 2 if every adsorbate crowds every other), and wrongly in 3 of the 11 that didn't. It was off by 78 K (16%; +58 K) in 18 lowest reported temperatures of growth, against 47 K for guessing, and by 267 K (50%; +255 K) in 8 of decomposition, or 126 K (24%; +37 K) with graphite, against 86 K. Temperatures outside 50 to 650 °C count as those ends, and without graphite 9 of the 15 precursors didn't decompose below 650 °C. Most of the processes that grew the metal burn the ligands of Ru, Rh or Ir, and none confirms the model's growth from a chloride, or of a silicide or an aluminide. The model also missed our pass mark on published processes for Co, Cu, Ni, Pt, W and four nitrides, with no silicide or aluminide among them. They were listed beforehand, but the model was then changed after runs on closely related cycles, and a few weren't calculated. In rev-vdW-DF2 it grew the metal in 13 of 15 that did (7 if every adsorbate crowds every other, and 4 in RPBE), though two of those were only a Cu precursor's own decomposition. The count stayed at 13 until more of nitrogen's steps were added, which made it 14, but that came after these results had been seen, so the gain is no test. It grew the metal in just 2 of 12 more that had been set aside as poorer tests. It grew a conducting nitride in 2 of 10 that did, and only from 450 °C. Of 28 that gave an oxide, another nitride or nothing, it wrongly grew the conductor in 11 (4 with that crowding), and nothing in 14. With O₂ or O₃ as the only co-reactant, all 12 processes of Co, Cu, Ni and W really gave oxides, but it gave the metal in 7. It was off by a mean 122 K (23% of the absolute temperature; +89 K with its sign) in 11 lowest reported temperatures of growth, most of all on the nitrides, against 79 K for guessing their median. In 11 temperatures of decomposition, many only bounds and none on Cu or Ni, it was off by 264 K (51%; +264 K), or 135 K (26%; +84 K) with graphite, against 66 K. Those figures count as 650 °C the 2 that didn't grow below that, and the 7 that didn't decompose (1 with graphite)."], "members": [{"member": "Mo(110)", "note": "Perhaps lower in rev-vdW-DF2, r²SCAN+rVV10, optB88-vdW and RPBE. The precursor's carbon has no sink in the model's main runs, so any that stays shuts the face, and limits the growth by assumption. A lack of deposition by the precursor alone, or a window's upper end, is therefore no sign that it's stable. In the other limit, if its carbon can also become graphite with no barrier, which may be too easy, the precursor alone first goes on depositing at 150 °C in rev-vdW-DF2. Only bare C atoms and chains become graphite, so any other fragments can jam the face, and delay that by over 100 K."}, {"member": "Mo(111)", "note": "None up to 923 K in RPBE. Perhaps lower in rev-vdW-DF2, r²SCAN+rVV10 and optB88-vdW. The precursor's carbon has no sink in the model's main runs, so any that stays shuts the face, and limits the growth by assumption. A lack of deposition by the precursor alone, or a window's upper end, is therefore no sign that it's stable. In the other limit, if its carbon can also become graphite with no barrier, which may be too easy, the precursor alone first goes on depositing at 250 °C in rev-vdW-DF2. Only bare C atoms and chains become graphite, so any other fragments can jam the face, and delay that by over 100 K."}, {"member": "Mo(321)", "note": "Perhaps lower in rev-vdW-DF2, r²SCAN+rVV10, optB88-vdW and RPBE. In the model all sites are alike, and each fragment and top has the best place that was found, so on this face every site can act as the step's edge, and the terraces have no paths of their own. As the precursor lands, a ligand already lets go of much of its hold on the metal, so its binding includes that, and its first barriers aren't those of the whole molecule. Whether a search finds such a form is partly chance, and can make similar precursors' binding differ by over 2 eV. The precursor's carbon has no sink in the model's main runs, so any that stays shuts the face, and limits the growth by assumption. A lack of deposition by the precursor alone, or a window's upper end, is therefore no sign that it's stable. In the other limit, if its carbon can also become graphite with no barrier, which may be too easy, the precursor alone first goes on depositing at 150 °C in rev-vdW-DF2. Only bare C atoms and chains become graphite, so any other fragments can jam the face, and delay that by over 100 K. Near or below the simulated amounts of C*, DFT's layers rebuild the face or react, so their saturation is unsure, and a real face may go on reacting."}]}, {"quantity": "the lowest temperature at which the precursor by itself goes on depositing if its carbon can also become graphite with no barrier, in K", "methods_and_checks": ["Our own mean-field simulations of thermal ALD on one face of the film, every 25 °C from 50 to 650 °C, with rate constants from plane-wave DFT: rev-vdW-DF2's structures and vibrations, and each functional's single points. Doses are 10 Pa of the precursor for 2 s and 100 Pa of each co-reactant for 10 s. optB88-vdW is close kin to rev-vdW-DF2, and RPBE has no dispersion, which can give a molecule a false barrier to landing. The model has only the film's own surface and buries free carbon only where a quantity says so, so it can miss the decomposition that ends a real window. It assumes that by-products never return, so that an uphill cycle can run, that a dose of Si or B limits itself, and that just one layer of a compound film can react in a cycle, and mixes freely. It also assumes that H and a co-reactant's own species don't crowd the precursor's, though in DFT's layers they do. Many windows rest on that, so a note gives rev-vdW-DF2's value with shared crowding where it differs. Each cycle has its own list of steps, whose choice can change a carbon-bearing precursor's growth hundreds of times, and decide whether there is any. A full layer can jam, since a step's products need their whole size in it, which can give a false lack of growth. Growth can be very sensitive to those sizes: making one residue 7% smaller cut one cycle's a hundredfold, and giving fragments that differ only in H their own sizes, in place of one, moved some onsets by over 200 K, in several functionals alike. Growth counts as the film's where it's near its composition, the precursor doesn't go on depositing with its residues, and no one foreign solid stays favoured, with over one atom a nm² of its foreign elements on the face, through all the doses (in unlimited growth, the precursor's) of the last cycle, or of most of the last ones where they swing. One usually is after some dose, so a real film may be impure. Growth doesn't count as self-limited where a longer dose of the precursor, or of a co-reactant with Al or Zn, was found to raise the deposit steeply, to several layers. All four functionals put every checked deposition from a halide, a carbonyl or RuO4 too far uphill, by about half of its enthalpy's mean size, so a lack of growth, or etching, may be false even where they agree. This model missed our pass mark against published processes (70% of each outcome right, and temperatures within 50 K, better than guessing their median and 75% in order). So did an earlier version, whose cases guided its changes. It ran at its own doses, on flat faces, and is fitted to no case, but wasn't built blind to any. Growth counted, self-limited or not, at any temperature that the paper tried, unless one foreign solid stayed favoured. The figures are rev-vdW-DF2's. Its new cases are too few for a pass. Of 6 processes that grew the metal, it grew it in 3, but all of those are just old cases with one more dose. In 6 that grew an oxide or a nitride, it grew no metal, but nothing else either. For 7 precursors, its temperatures of decomposition were a mean 219 K from the published ones (42% of the absolute temperature; +162 K with its sign), or 120 K (23%; +40 K) if their carbon can become graphite, against 85 K for guessing their median. Many of the published ones are only upper bounds, and one is disputed. On the old cases, which are no test of the changes, it grew the metal in 19 of the 24 that did (RPBE in 4, and rev-vdW-DF2 in 2 if every adsorbate crowds every other), and wrongly in 3 of the 11 that didn't. It was off by 78 K (16%; +58 K) in 18 lowest reported temperatures of growth, against 47 K for guessing, and by 267 K (50%; +255 K) in 8 of decomposition, or 126 K (24%; +37 K) with graphite, against 86 K. Temperatures outside 50 to 650 °C count as those ends, and without graphite 9 of the 15 precursors didn't decompose below 650 °C. Most of the processes that grew the metal burn the ligands of Ru, Rh or Ir, and none confirms the model's growth from a chloride, or of a silicide or an aluminide. The model also missed our pass mark on published processes for Co, Cu, Ni, Pt, W and four nitrides, with no silicide or aluminide among them. They were listed beforehand, but the model was then changed after runs on closely related cycles, and a few weren't calculated. In rev-vdW-DF2 it grew the metal in 13 of 15 that did (7 if every adsorbate crowds every other, and 4 in RPBE), though two of those were only a Cu precursor's own decomposition. The count stayed at 13 until more of nitrogen's steps were added, which made it 14, but that came after these results had been seen, so the gain is no test. It grew the metal in just 2 of 12 more that had been set aside as poorer tests. It grew a conducting nitride in 2 of 10 that did, and only from 450 °C. Of 28 that gave an oxide, another nitride or nothing, it wrongly grew the conductor in 11 (4 with that crowding), and nothing in 14. With O₂ or O₃ as the only co-reactant, all 12 processes of Co, Cu, Ni and W really gave oxides, but it gave the metal in 7. It was off by a mean 122 K (23% of the absolute temperature; +89 K with its sign) in 11 lowest reported temperatures of growth, most of all on the nitrides, against 79 K for guessing their median. In 11 temperatures of decomposition, many only bounds and none on Cu or Ni, it was off by 264 K (51%; +264 K), or 135 K (26%; +84 K) with graphite, against 66 K. Those figures count as 650 °C the 2 that didn't grow below that, and the 7 that didn't decompose (1 with graphite)."], "members": [{"member": "Mo(110)", "note": "Perhaps lower in RPBE. The precursor's carbon has no sink in the model's main runs, so any that stays shuts the face, and limits the growth by assumption. A lack of deposition by the precursor alone, or a window's upper end, is therefore no sign that it's stable. In the other limit, if its carbon can also become graphite with no barrier, which may be too easy, the precursor alone first goes on depositing at 150 °C in rev-vdW-DF2. Only bare C atoms and chains become graphite, so any other fragments can jam the face, and delay that by over 100 K.", "rev-vdW-DF2": 423.0, "r²SCAN+rVV10": 423.0, "optB88-vdW": 423.0}, {"member": "Mo(111)", "note": "No temperature can be given in RPBE. The precursor's carbon has no sink in the model's main runs, so any that stays shuts the face, and limits the growth by assumption. A lack of deposition by the precursor alone, or a window's upper end, is therefore no sign that it's stable. In the other limit, if its carbon can also become graphite with no barrier, which may be too easy, the precursor alone first goes on depositing at 250 °C in rev-vdW-DF2. Only bare C atoms and chains become graphite, so any other fragments can jam the face, and delay that by over 100 K.", "optB88-vdW": 498.0}, {"member": "Mo(321)", "note": "In the model all sites are alike, and each fragment and top has the best place that was found, so on this face every site can act as the step's edge, and the terraces have no paths of their own. As the precursor lands, a ligand already lets go of much of its hold on the metal, so its binding includes that, and its first barriers aren't those of the whole molecule. Whether a search finds such a form is partly chance, and can make similar precursors' binding differ by over 2 eV. The precursor's carbon has no sink in the model's main runs, so any that stays shuts the face, and limits the growth by assumption. A lack of deposition by the precursor alone, or a window's upper end, is therefore no sign that it's stable. In the other limit, if its carbon can also become graphite with no barrier, which may be too easy, the precursor alone first goes on depositing at 150 °C in rev-vdW-DF2. Only bare C atoms and chains become graphite, so any other fragments can jam the face, and delay that by over 100 K. Near or below the simulated amounts of C*, DFT's layers rebuild the face or react, so their saturation is unsure, and a real face may go on reacting.", "rev-vdW-DF2": 423.0, "r²SCAN+rVV10": 473.0, "optB88-vdW": 448.0}]}, {"quantity": "the width of the film's window of self-limited growth up to 400 °C, in K (25 for each temperature in it)", "methods_and_checks": ["Our own mean-field simulations of thermal ALD on one face of the film, every 25 °C from 50 to 650 °C, with rate constants from plane-wave DFT: rev-vdW-DF2's structures and vibrations, and each functional's single points. Doses are 10 Pa of the precursor for 2 s and 100 Pa of each co-reactant for 10 s. optB88-vdW is close kin to rev-vdW-DF2, and RPBE has no dispersion, which can give a molecule a false barrier to landing. The model has only the film's own surface and buries free carbon only where a quantity says so, so it can miss the decomposition that ends a real window. It assumes that by-products never return, so that an uphill cycle can run, that a dose of Si or B limits itself, and that just one layer of a compound film can react in a cycle, and mixes freely. It also assumes that H and a co-reactant's own species don't crowd the precursor's, though in DFT's layers they do. Many windows rest on that, so a note gives rev-vdW-DF2's value with shared crowding where it differs. Each cycle has its own list of steps, whose choice can change a carbon-bearing precursor's growth hundreds of times, and decide whether there is any. A full layer can jam, since a step's products need their whole size in it, which can give a false lack of growth. Growth can be very sensitive to those sizes: making one residue 7% smaller cut one cycle's a hundredfold, and giving fragments that differ only in H their own sizes, in place of one, moved some onsets by over 200 K, in several functionals alike. Growth counts as the film's where it's near its composition, the precursor doesn't go on depositing with its residues, and no one foreign solid stays favoured, with over one atom a nm² of its foreign elements on the face, through all the doses (in unlimited growth, the precursor's) of the last cycle, or of most of the last ones where they swing. One usually is after some dose, so a real film may be impure. Growth doesn't count as self-limited where a longer dose of the precursor, or of a co-reactant with Al or Zn, was found to raise the deposit steeply, to several layers. All four functionals put every checked deposition from a halide, a carbonyl or RuO4 too far uphill, by about half of its enthalpy's mean size, so a lack of growth, or etching, may be false even where they agree. This model missed our pass mark against published processes (70% of each outcome right, and temperatures within 50 K, better than guessing their median and 75% in order). So did an earlier version, whose cases guided its changes. It ran at its own doses, on flat faces, and is fitted to no case, but wasn't built blind to any. Growth counted, self-limited or not, at any temperature that the paper tried, unless one foreign solid stayed favoured. The figures are rev-vdW-DF2's. Its new cases are too few for a pass. Of 6 processes that grew the metal, it grew it in 3, but all of those are just old cases with one more dose. In 6 that grew an oxide or a nitride, it grew no metal, but nothing else either. For 7 precursors, its temperatures of decomposition were a mean 219 K from the published ones (42% of the absolute temperature; +162 K with its sign), or 120 K (23%; +40 K) if their carbon can become graphite, against 85 K for guessing their median. Many of the published ones are only upper bounds, and one is disputed. On the old cases, which are no test of the changes, it grew the metal in 19 of the 24 that did (RPBE in 4, and rev-vdW-DF2 in 2 if every adsorbate crowds every other), and wrongly in 3 of the 11 that didn't. It was off by 78 K (16%; +58 K) in 18 lowest reported temperatures of growth, against 47 K for guessing, and by 267 K (50%; +255 K) in 8 of decomposition, or 126 K (24%; +37 K) with graphite, against 86 K. Temperatures outside 50 to 650 °C count as those ends, and without graphite 9 of the 15 precursors didn't decompose below 650 °C. Most of the processes that grew the metal burn the ligands of Ru, Rh or Ir, and none confirms the model's growth from a chloride, or of a silicide or an aluminide. The model also missed our pass mark on published processes for Co, Cu, Ni, Pt, W and four nitrides, with no silicide or aluminide among them. They were listed beforehand, but the model was then changed after runs on closely related cycles, and a few weren't calculated. In rev-vdW-DF2 it grew the metal in 13 of 15 that did (7 if every adsorbate crowds every other, and 4 in RPBE), though two of those were only a Cu precursor's own decomposition. The count stayed at 13 until more of nitrogen's steps were added, which made it 14, but that came after these results had been seen, so the gain is no test. It grew the metal in just 2 of 12 more that had been set aside as poorer tests. It grew a conducting nitride in 2 of 10 that did, and only from 450 °C. Of 28 that gave an oxide, another nitride or nothing, it wrongly grew the conductor in 11 (4 with that crowding), and nothing in 14. With O₂ or O₃ as the only co-reactant, all 12 processes of Co, Cu, Ni and W really gave oxides, but it gave the metal in 7. It was off by a mean 122 K (23% of the absolute temperature; +89 K with its sign) in 11 lowest reported temperatures of growth, most of all on the nitrides, against 79 K for guessing their median. In 11 temperatures of decomposition, many only bounds and none on Cu or Ni, it was off by 264 K (51%; +264 K), or 135 K (26%; +84 K) with graphite, against 66 K. Those figures count as 650 °C the 2 that didn't grow below that, and the 7 that didn't decompose (1 with graphite)."], "members": [{"member": "Mo(110)", "note": "The precursor's carbon has no sink in the model's main runs, so any that stays shuts the face, and limits the growth by assumption. A lack of deposition by the precursor alone, or a window's upper end, is therefore no sign that it's stable. In the other limit, if its carbon can also become graphite with no barrier, which may be too easy, the precursor alone first goes on depositing at 150 °C in rev-vdW-DF2. Only bare C atoms and chains become graphite, so any other fragments can jam the face, and delay that by over 100 K. Growth counts as self-limited at 600 to 650 °C in optB88-vdW; 125 to 200 and 600 to 650 °C in RPBE, though it's unlimited at a lower temperature. Only thresholds tell the two apart, so it may still rise in step with the dose. ", "rev-vdW-DF2": 0.0, "r²SCAN+rVV10": 0.0, "optB88-vdW": 0.0, "RPBE": 0.0}, {"member": "Mo(111)", "note": "The precursor's carbon has no sink in the model's main runs, so any that stays shuts the face, and limits the growth by assumption. A lack of deposition by the precursor alone, or a window's upper end, is therefore no sign that it's stable. In the other limit, if its carbon can also become graphite with no barrier, which may be too easy, the precursor alone first goes on depositing at 250 °C in rev-vdW-DF2. Only bare C atoms and chains become graphite, so any other fragments can jam the face, and delay that by over 100 K.", "rev-vdW-DF2": 0.0, "r²SCAN+rVV10": 0.0, "optB88-vdW": 0.0, "RPBE": 0.0}, {"member": "Mo(321)", "note": "In the model all sites are alike, and each fragment and top has the best place that was found, so on this face every site can act as the step's edge, and the terraces have no paths of their own. As the precursor lands, a ligand already lets go of much of its hold on the metal, so its binding includes that, and its first barriers aren't those of the whole molecule. Whether a search finds such a form is partly chance, and can make similar precursors' binding differ by over 2 eV. The precursor's carbon has no sink in the model's main runs, so any that stays shuts the face, and limits the growth by assumption. A lack of deposition by the precursor alone, or a window's upper end, is therefore no sign that it's stable. In the other limit, if its carbon can also become graphite with no barrier, which may be too easy, the precursor alone first goes on depositing at 150 °C in rev-vdW-DF2. Only bare C atoms and chains become graphite, so any other fragments can jam the face, and delay that by over 100 K. Near or below the simulated amounts of C*, DFT's layers rebuild the face or react, so their saturation is unsure, and a real face may go on reacting.", "rev-vdW-DF2": 0.0, "r²SCAN+rVV10": 0.0, "optB88-vdW": 0.0, "RPBE": 0.0}], "agreement": {"margin": 25.0, "all methods but RPBE": {"on_each_member's_sign": {"agree": 0, "disagree": 0, "too_close_to_tell": 3}, "on_each_pair's_order": {"agree": 0, "disagree": 0, "too_close_to_tell": 3}}, "all methods": {"on_each_member's_sign": {"agree": 0, "disagree": 0, "too_close_to_tell": 3}, "on_each_pair's_order": {"agree": 0, "disagree": 0, "too_close_to_tell": 3}}, "r²SCAN+rVV10 against rev-vdW-DF2": {"on_each_member's_sign": {"agree": 0, "disagree": 0, "too_close_to_tell": 3}, "on_each_pair's_order": {"agree": 0, "disagree": 0, "too_close_to_tell": 3}, "mean_difference": 0.0, "mean_absolute_difference_as_percent_of_the_mean_size": null, "mean_absolute_difference_in_changes_between_members_as_percent_of_their_mean_size": null}, "optB88-vdW against rev-vdW-DF2": {"on_each_member's_sign": {"agree": 0, "disagree": 0, "too_close_to_tell": 3}, "on_each_pair's_order": {"agree": 0, "disagree": 0, "too_close_to_tell": 3}, "mean_difference": 0.0, "mean_absolute_difference_as_percent_of_the_mean_size": null, "mean_absolute_difference_in_changes_between_members_as_percent_of_their_mean_size": null}, "RPBE against rev-vdW-DF2": {"on_each_member's_sign": {"agree": 0, "disagree": 0, "too_close_to_tell": 3}, "on_each_pair's_order": {"agree": 0, "disagree": 0, "too_close_to_tell": 3}, "mean_difference": 0.0, "mean_absolute_difference_as_percent_of_the_mean_size": null, "mean_absolute_difference_in_changes_between_members_as_percent_of_their_mean_size": null}}}]}